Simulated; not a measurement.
{"what": "One Xe atom of 25 eV hits Mo(110), with half a layer of O in threefold hollows (2×1), along the normal, as an ion from a plasma would", "aimed_at": "point 1 of an evenly scattered sequence", "series": "Other records change one of the energy, the projectile, the angle, the aim and the surface.", "method": "Born–Oppenheimer dynamics on r²SCAN forces from plane-wave PAW DFT in VASP, at a cutoff of 400 eV, with the PAW files Mo_sv_GW, O_GW_new and Xe_GW, the Γ point, Gaussian smearing of 0.2 eV and no dipole correction. Our script moved the atoms by velocity Verlet, with a varying time step. The slab was relaxed in r²SCAN, to forces of 0.03 eV/Å, and starts at rest, with no thermal or zero-point motion. The Xe arrives as a neutral atom with 25 eV far from the surface, and stands for an ion that has been neutralised on its way in. The atoms at the slab's back are on weak springs, with friction and a mass of at least 16 daltons, so that they take up the shock as a deep solid would. Atoms over 5.4 Å to the side of the first contact have a weaker friction, which takes up what would have spread sideways, unless the projectile has touched them or they're off their sites. Spin-polarised states are tried as atoms come loose, but only for H and for those with two or more unpaired electrons when free, and not always for fast ones, which can be taken out from 1 Å beyond a bond's length. If a trial's state is lower, and the atom or group that gains the moment is loose, that gets the difference back as motion, having been pulled back by too high a state. Otherwise the difference is lost. Whatever comes clear of the slab is taken out of the cell, and its energy is corrected for the rest of its way by calculating it and the slab apart. The run ends 60 fs after the last atom had 1 eV or was on its way out, or at a limit of time or steps. It goes on for up to 510 fs after the hardest collision while a halogen, or a projectile heavier than He, is driven in and most of the energy is potential, since it may then rebound. If a bond has changed, an atom other than H is over 2 Å from its place, or the slab has gained or lost an atom, it's then relaxed with its back held, which is a sudden quench.", "surface": "The slab was cut from the bulk crystal, with 4 atomic layers. The lowest 2 are held at the bulk's places. The pattern of O is borrowed from W(110). For this impact it was repeated sideways, to 1.62 times the area and thickened by 2.2 Å of its crystal. The cell is Mo₁₃₀O₁₃, over 182 Å², and 10.0 Å thick. Here only 26 atoms count as its back, and the rest are free.", "known_errors": "This is one trajectory, and no yield or mean. The first collision changes smoothly with the aim and the energy, but what leaves and what damage stays can change wholly with a shift of a few tenths of an Å, as a real surface's vibrations would bring. The surface is undamaged, where one under a plasma is soon disordered. The electrons stay in their ground state, so an ion's neutralisation energy and any heating of the electrons are left out. Along the part of its path that lies no more than 1 Å outside the slab, Lindhard and Scharff's formula puts the projectile's loss to them at 1.1 eV (4% of its energy), which is only a rough guide for so slow an atom. The usual cells' sizes and frictions were tested with the learned potential NEP89 and a ZBL repulsion, on 780 impacts of Ar at 25 to 75 eV on 13 surfaces, against cells of about 800 to 1,500 atoms, which for the amorphous ones were wider but no deeper. The projectile's fate was the same in 97%, and the energy that it kept differed by a mean 0.4% of the impact's. Where either cell lost an atom off its top, both lost as many in about 70%. The counts of broken bonds differed by 28% of their mean. This sort of impact hasn't been checked against measurements.", "depths": "Depths count down from the host's top, which is the highest atom of its own elements in the slab at rest, outside any loose molecule, and are negative above that. Bonds are judged by distance.", "first_atoms_near_the_line_of_flight_in_r²SCAN": [{"atom": "Mo", "depth_Å": 0.08, "off_the_line_by_Å": 0.97, "bonded_to": "10 Mo and 1 O", "its_shortest_bond_Å": 2.03, "Bader_charge_e": 0.36}, {"atom": "Mo", "depth_Å": 0.0, "off_the_line_by_Å": 1.7, "bonded_to": "10 Mo and 2 O", "its_shortest_bond_Å": 2.04, "Bader_charge_e": 0.61}, {"atom": "Mo", "depth_Å": 2.27, "off_the_line_by_Å": 1.25, "bonded_to": "14 Mo", "its_shortest_bond_Å": 2.7, "Bader_charge_e": 0.04}, {"atom": "Mo", "depth_Å": 2.27, "off_the_line_by_Å": 1.61, "bonded_to": "14 Mo", "its_shortest_bond_Å": 2.7, "Bader_charge_e": 0.04}], "outcome_in_r²SCAN": "The Xe is reflected, and keeps 1.87 eV (7.5% of its energy). Nothing else leaves within 619 fs. Once relaxed, atoms of the slab that have moved by over 1 Å: 1 O (it began 1.1 Å above the host's top). The furthest move is 1.95 Å. Bonds between its remaining atoms that are broken: 1 Mo–O. New ones: 1 Mo–O (2.01 Å).", "the_trajectory_in_r²SCAN": {"fs": 619, "steps": 213, "the_projectile's_greatest_depth_Å": -1.0, "its_closest_approaches_Å": {"Mo": 1.96, "O": 2.66}, "what_came_clear": [{"what": "Xe", "through": "the top", "clear_after_fs": 415, "kinetic_energy_far_away_eV": 1.87, "degrees_from_the_normal": 15, "turned_by_degrees": 165, "cost_of_the_rest_of_its_way_when_taken_out_eV": 0.03}], "greatest_kinetic_energy_of_one_of_the_slab's_atoms_eV": {"Mo": {"in_the_trajectory": 9.67, "from_a_head-on_collision_of_two_free_atoms": 24.4}, "O": {"in_the_trajectory": 0.35, "from_a_head-on_collision_of_two_free_atoms": 9.68}}, "where_the_energy_is_at_the_end_eV": {"the_motion_of_all_that_left": 1.87, "the_motion_of_all_that_stayed": 4.43, "potential_energy": 5.01, "taken_up_by_friction": 13.54, "lost_by_the_total's_error": 0.15}, "some_steps": {"columns": ["fs", "the projectile's depth, Å", "its kinetic energy, eV", "its nearest atom, Å", "the slab's kinetic energy, eV", "the potential energy, eV"], "rows": [[1.3, -4.39, 25.06, "O 4.07", 0.0, -0.06], [11.6, -3.77, 25.07, "O 3.59", 0.0, -0.08], [22.3, -3.12, 24.9, "O 3.14", 0.0, 0.08], [33.1, -2.47, 24.04, "Mo 2.72", 0.04, 0.89], [44.3, -1.82, 19.35, "Mo 2.16", 0.33, 5.24], [52.2, -1.45, 10.87, "Mo 1.96", 2.96, 11.19], [61.2, -1.19, 3.72, "Mo 2.10", 10.28, 10.92], [103.1, -1.04, 0.25, "Mo 2.58", 10.28, 14.38], [187.1, -1.85, 1.2, "Mo 3.08", 6.45, 15.33], [268.1, -3.06, 1.91, "Mo 3.41", 10.79, 6.85], [340.1, -4.3, 2.1, "Mo 3.59", 7.39, 8.23], [412.1, -5.49, 1.9, "Mo 4.87", 5.79, 8.48], [454.1, null, null, null, 5.47, 7.86], [580.1, null, null, null, 4.36, 5.83]]}}, "the_hardest_collision": {"about": "The step with the greatest force on the projectile, before anything had left. Its potential energy counts from the slab at rest and the projectile far away, and is a single point in each method on r²SCAN's structures. ", "fs": 52.2, "depth_Å": -1.45, "nearest_atom": "Mo", "distance_Å": 1.96, "r²SCAN_force_eV_per_Å": 33.0, "the_projectile's_kinetic_energy_eV": 10.87, "potential_energy_eV": {"r²SCAN": 11.19, "r²SCAN+rVV10": 10.82, "PBEsol": 10.08, "RPBE": 11.82}, "the_methods'_spread": "1.74 eV, which is 7% of the impact's energy"}, "afterwards": {"about": "The slab was relaxed in r²SCAN to forces of 0.05 eV/Å, which can leave a few tenths of an eV of strain. The lasting energy is that of this slab, and of each atom or group that was taken out, relaxed and at rest, over the untouched slab's and the free projectile's. The other methods' are single points on r²SCAN's structures. One k-point couples the damage to its periodic images, so each method's value includes +0.11 eV, by which a shifted 2×2 mesh changes r²SCAN's on the same structures.", "lasting_energy_eV (negative is downhill)": {"r²SCAN": 0.58, "r²SCAN+rVV10": 0.59, "PBEsol": 0.51, "RPBE": 0.52}, "methods_on_its_sign": "they agree", "starting_places_with_no_like_atom_within_1_Å": "1 O", "the_furthest_moves_of_over_1_Å": ["O from 2.35 0.57 1.12 to 4.13 1.35 1.17"]}, "tests": [{"test": "The whole impact again in PBEsol, on the slab relaxed in that at the same lattice", "outcome": "The Xe is reflected, and keeps 1.91 eV (7.7% of its energy). Nothing else leaves within 486 fs. Once relaxed, atoms of the slab that have moved by over 1 Å: 1 O (it began 1.1 Å above the host's top). The furthest move is 1.93 Å. Bonds between its remaining atoms that are broken: 1 Mo–O. New ones: 1 Mo–O (2.01 Å).", "the_projectile's_greatest_depth_Å": -0.97, "the_fastest_recoil_eV": 10.01}, {"test": "The whole impact again in RPBE, on the slab relaxed in that at the same lattice", "outcome": "The Xe is reflected, and keeps 2.63 eV (10.5% of its energy). Nothing else leaves within 472 fs. Once relaxed, atoms of the slab that have moved by over 1 Å: 1 O (it began 1.2 Å above the host's top). The furthest move is 1.95 Å. Bonds between its remaining atoms that are broken: 1 Mo–O. New ones: 1 Mo–O (2.03 Å).", "the_projectile's_greatest_depth_Å": -1.0, "the_fastest_recoil_eV": 9.48}], "starting_structure": {"about": "36 atoms at and beneath the first contact, relaxed in r²SCAN. All places are in Cartesian Å, with x and y from the aim, and z from the host's top. The line of flight crosses x = y = 0 at z = 3.11.", "cell": [[-9.076, 10.268, 0.0], [-6.353, -12.835, 0.0], [0.0, 0.0, 24.0]], "atoms": ["O 2.35 0.57 1.12", "O -2.19 -2.00 1.12", "O -3.10 0.56 1.12", "O 1.44 3.13 1.12", "O 3.25 -2.00 1.12", "O -1.28 -4.57 1.12", "O -4.01 3.13 1.12", "Mo -1.66 -0.38 0.00", "Mo -0.75 -2.95 0.00", "Mo -2.56 2.19 0.00", "Mo 2.88 2.19 0.00", "Mo 3.79 -0.38 0.00", "Mo 1.97 4.75 0.00", "Mo 0.16 -5.51 0.00", "Mo 4.70 -2.95 0.00", "Mo 0.93 -0.27 -0.08", "Mo 0.03 2.29 -0.08", "Mo 1.84 -2.84 -0.08", "Mo -4.51 -0.27 -0.08", "Mo -3.60 -2.84 -0.08", "Mo -0.88 4.86 -0.08", "Mo 1.94 0.95 -2.22", "Mo -2.60 -1.62 -2.22", "Mo 2.85 -1.62 -2.22", "Mo -3.51 0.95 -2.22", "Mo 1.03 3.51 -2.22", "Mo -1.69 -4.19 -2.22", "Mo -0.80 0.96 -2.27", "Mo 0.11 -1.61 -2.27", "Mo -1.71 3.52 -2.27", "Mo 1.02 -4.18 -2.27", "Mo 4.65 0.96 -2.27", "Mo 1.04 -0.36 -4.49", "Mo 0.13 2.21 -4.49", "Mo -1.69 -0.34 -4.49", "Mo -0.78 -2.90 -4.49"]}, "run_times": ["r²SCAN relaxation in VASP (143 atoms): 10,318 s on 32 vCPUs (AMD EPYC).", "single points of a free atom or molecule in VASP, in several spin states (r²SCAN) (1 atoms): 139 s on 16 vCPUs (AMD EPYC).", "a leg of a r²SCAN trajectory in VASP, 6 runs (144 atoms): 6,378 to 12,499 s each on 32 vCPUs (AMD EPYC, Intel Xeon).", "single points in VASP (r²SCAN, r²SCAN+rVV10, PBEsol, RPBE), 3 runs (143 to 144 atoms): 1,731 to 2,550 s each on 32 vCPUs (Intel Xeon).", "single points of a free atom or molecule in VASP, in several spin states (r²SCAN, r²SCAN+rVV10, PBEsol, RPBE) (1 atoms): 111 s on 16 vCPUs (AMD EPYC).", "r²SCAN relaxation in VASP, after an impact (143 atoms): 4,107 s on 32 vCPUs (Intel Xeon).", "single point in VASP (r²SCAN), 2 runs (143 atoms): 4,576 to 4,682 s each on 32 vCPUs (AMD EPYC).", "r²SCAN single point in VASP, with Bader's charges by critic2 (143 atoms): 1,373 s on 32 vCPUs (Intel Xeon).", "PBEsol relaxation in VASP (143 atoms): 3,819 s on 32 vCPUs (Intel Xeon).", "single points of a free atom or molecule in VASP, in several spin states (PBEsol) (1 atoms): 17 s on 16 vCPUs (AMD EPYC).", "a leg of a PBEsol trajectory in VASP, 3 runs (144 atoms): 10,798 to 12,223 s each on 32 vCPUs (AMD EPYC, Intel Xeon).", "PBEsol relaxation in VASP, after an impact (143 atoms): 1,706 s on 32 vCPUs (AMD EPYC).", "RPBE relaxation in VASP (143 atoms): 4,405 s on 32 vCPUs (AMD EPYC).", "single points of a free atom or molecule in VASP, in several spin states (RPBE) (1 atoms): 22 s on 16 vCPUs (AMD EPYC).", "a leg of a RPBE trajectory in VASP, 3 runs (144 atoms): 5,435 to 13,189 s each on 32 vCPUs (AMD EPYC, Intel Xeon).", "RPBE relaxation in VASP, after an impact (143 atoms): 3,964 s on 32 vCPUs (AMD EPYC)."]}